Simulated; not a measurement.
{"material": "I-4 Ti₃Ge(110) on P2/c ScNbO₄(010)", "family": "metals on semiconductors and insulators", "design": {"substrate": "ScNbO4", "film": "Ti3Ge", "fit": 1}, "method": "One abrupt interface between two stoichiometric slabs in vacuum, at 0 K, with the film strained to the substrate. Indices are on the axes of each space group's standard setting. Each crystal was relaxed beforehand in r²SCAN+rVV10 in VASP. The learned potential PET-MAD ranked its faces and endings, and with D3 chose the arrangement, and but for magnetic metals and some other magnets set the film's thinning and inner displacements and each slab's far face, which DFT holds as they are. r²SCAN+rVV10 in our DFT code (PAW, 480 eV, dipole correction) relaxed up to 6 Å on each side of the interface, and the same atoms of each slab alone, for up to three pairs of endings. The values are those of the pair with the highest work of separation less the cost of its two cuts, which is the potential's less what the bare slabs gain in DFT. Band edges are those of the unstrained bulk crystals in HSE06, plus any spin–orbit shift from r²SCAN in VASP, lined up by the atoms' potentials in each slab's middle, and followed to the interface along any field there.", "check_against_measurements": {"summary": "The barriers were compared with published measurements on 249 pairs, whatever face was measured and with a pair's two barriers related by its measured gap, and were 0.45 eV off for electrons and 0.53 for holes (root mean square), with the largest misses on wide gaps. Their differences between two substrates under one metal beat predicting none, though for electrons only narrowly without the gaps of over 5 eV, but those between two metals on one substrate didn't: they were 0.44 eV off against 0.38, though 70% of those measured at 0.2 eV or more had the right sign. The works were compared with those of 62 pairs, mostly from liquid drops on ceramics or glass and then raised by 28% (the median by which the solid metals' calculated surface energies exceed their liquids' measured surface tensions), and were 0.76 J/m² too high on average, most of all on nitrides, SiC and diamond, and their differences were worse than predicting none (1.04 against 0.54 J/m²). The dipole is unchecked. Where two metals' barriers were calculated to differ by 0.65 eV or more, the measured difference was typically a third of that, so a ranking of metals is the calculation's, and may not hold in real contacts. The 25 electron barriers that were calculated at 0.6 eV or less, with 1.5 eV or more for holes, were 0.5 eV too low on average. About a fifth of the library was added after this comparison: most of its magnets, ordered alloys and semimetals, every crystal of over 24 atoms, and those with Pr, Nd or a noble gas. Eleven electron barriers with those metals, seven of them Cr's, were then 0.77 eV off, or 0.43 without Cr on BN, which was 2.2 eV too low. Three more were stopped unfinished.", "properties": {"electron barrier": {"bar": "missed, with an error in a change of substrate of 0.63 eV, against a bar of 0.40 and 1.31 for predicting no change", "least_change_taken_as_resolved": "0.65 eV"}, "hole barrier": {"bar": "missed, with an error in a change of substrate of 0.80 eV, against a bar of 0.40 and 1.71 for predicting no change", "least_change_taken_as_resolved": "0.8 eV"}}, "failed": {"a barrier's change between two metals on one substrate": "an error of 0.44 eV, against a bar of 0.40 and 0.38 for predicting no change", "work of separation": "an error in a change of 1.04 J/m², against a bar of 0.45 and 0.54 for predicting no change"}}, "known_limit": "Against measurements of liquid metals on crystals with a gap, this method's works of separation did worse than predicting no change. They are those of ideal, clean faces, and can be many times the measured ones, above all on diamond, SiC and nitrides.", "warnings": ["Nothing tests how far the two crystals would react in time, or whether this interface could be grown. Other faces, endings or oxygen contents can give very different values."], "substrate": {"formula": "ScNbO4", "space_group": "P2/c", "lattice_lengths_A": [4.818, 5.673, 5.089], "face": "(010)", "cells_in_the_ending": 1, "outer_planes_before_relaxing": "O₂, Sc at 0.4 Å, Nb at 1.2 Å, O₂ at 1.6 Å", "on_the_relaxed_bare_face": "each element's outermost atom lies at a depth of 0.0 Å for O, 0.6 Å for Sc and 1.1 Å for Nb", "hse06_gap_eV": 5.14, "r2scan_rvv10_gap_without_spin_orbit_coupling_eV": 4.0, "spin_orbit_coupling_included": true, "bare_ionisation_energy_eV": 8.05, "bare_electron_affinity_eV": 2.91}, "film": {"formula": "Ti3Ge", "space_group": "I-4", "lattice_lengths_A": [10.184, 10.184, 5.129], "face": "(110)", "cells_in_the_ending": 1, "outer_planes_before_relaxing": "Ti₂, TiGe at 0.5 Å, Ge at 1.1 Å, Ti at 1.5 Å", "on_the_relaxed_bare_face": "each element's outermost atom lies at a depth of 0.0 Å for Ti and 0.1 Å for Ge", "note": "The lattice lengths are the unstrained crystal's, and the bare levels the strained film's.", "bare_work_function_eV": 3.73}, "fit": "2 cells of Ti₃Ge(110) on 3 of ScNbO₄(010), with [001] along [001], in 73.5 Å² and 208 atoms; the film is strained by +0.9% and −1.4% in the plane and +0.2% along its normal", "values": {"electron_barrier_eV": 0.81, "hole_barrier_eV": 4.33, "work_of_separation_J_per_m2": 2.14, "shortest_distance_across_A": 1.88, "interface_dipole_eV": 0.01}, "standard_errors": {}, "definitions": {"electron_barrier_eV": "The substrate's conduction edge less the Fermi level.", "hole_barrier_eV": "The Fermi level less the substrate's valence edge.", "work_of_separation_J_per_m2": "The energy to part the interface into two relaxed slabs, with the film still strained.", "shortest_distance_across_A": "The shortest distance between an atom of the substrate and one of the film.", "interface_dipole_eV": "How far joining raises the film's levels against the substrate's, from where a common vacuum level puts them."}, "search": ["the learned potential PET-MAD, with D3's dispersion, relaxed 32 placings, and has a work of separation of 2.26 J/m² for this one", "ScNbO₄ ends, before relaxing and in one cell of its face, in O₂, Sc at 0.4 Å, Nb at 1.2 Å, O₂ at 1.6 Å", "Ti₃Ge ends, before relaxing and in one cell of its face, in Ti₂, TiGe at 0.5 Å, Ge at 1.1 Å, Ti at 1.5 Å"], "other_endings": [], "bonding": "shortest distance across 1.88 Å (Ti–O, the film's atom first); contacts within 1.17 times their covalent radii and 0.7 Å of both atoms' shortest: Ti–O 8.2 per nm² at 1.88–1.99 Å, Ge–Sc 2.7 per nm² at 3.14–3.28 Å, Ti–Sc 1.4 per nm² at 3.71 Å", "structure": {"cell_A": [[0.102, 5.088, 0.0], [-14.453, 0.0, 0.0], [0.0, 0.0, 50.4]], "symbols": "O O Sc Nb O O O O Nb Sc O O O O Sc Nb O O O O Nb Sc O O O O Sc Nb O O O O Nb Sc O O O O Sc Nb O O O O Nb Sc O O O O Sc Nb O O O O Nb Sc O O O O Sc Nb O O O O Nb Sc O O O O Sc Nb O O O O Nb Sc O O O O Sc Nb O O O O Nb Sc O O O O Sc Nb O O O O Nb Sc O O O O Sc Nb O O O O Nb Sc O O O O Sc Nb O O O O Nb Sc O O O O Sc Nb O O O O Nb Sc O O Ti Ti Ge Ti Ge Ti Ti Ti Ti Ti Ti Ge Ti Ge Ti Ti Ti Ti Ge Ti Ge Ti Ti Ti Ti Ti Ti Ge Ti Ge Ti Ti Ti Ti Ge Ti Ge Ti Ti Ti Ti Ti Ti Ge Ti Ge Ti Ti Ti Ti Ge Ti Ge Ti Ti Ti Ti Ti Ti Ge Ti Ge Ti Ti", "substrate_atoms": 144, "positions_from_the_learned_potential_A": [[-8.29, 4.84, 7.31], [-6.02, 2.81, 7.31], [-9.62, 1.28, 7.96], [-7.16, 3.82, 8.37], [-8.27, 2.3, 8.95], [-6.14, 0.25, 8.95], [-6.09, 2.81, 10.08], [-8.21, 4.83, 10.08], [-7.2, 1.28, 10.59], [-4.74, 3.82, 11.28], [-5.95, 0.46, 11.72], [-8.45, 2.09, 11.72], [-8.4, 4.61, 12.97], [-5.9, 3.02, 12.97], [-9.61, 1.27, 13.37], [-7.15, 3.82, 14.12], [-8.24, 2.23, 14.57], [-6.17, 0.31, 14.57], [-6.11, 2.86, 15.76], [-8.19, 4.78, 15.76], [-7.2, 1.27, 16.21], [-4.74, 3.82, 16.97], [-5.95, 0.47, 17.36], [-8.45, 2.07, 17.36], [-8.4, 4.61, 18.65], [-5.9, 3.02, 18.65], [-9.61, 1.27, 19.04], [-7.15, 3.82, 19.8], [-8.24, 2.23, 20.24], [-6.17, 0.31, 20.24], [-6.11, 2.86, 21.43], [-8.19, 4.78, 21.43], [-7.2, 1.27, 21.88], [-4.74, 3.82, 22.64], [-5.95, 0.47, 23.03], [-8.45, 2.07, 23.03], [-8.4, 4.63, 24.28], [-5.92, 2.95, 24.25], [-9.68, 1.23, 24.69], [-7.2, 3.73, 25.36], [-8.38, 2.27, 26.03], [-6.05, 0.06, 25.97], [-6.07, 2.56, 26.89], [-8.19, 4.79, 26.95], [-7.17, 1.15, 27.55], [-4.71, 3.83, 27.58], [-6.01, 5.07, 28.66], [-8.13, 2.3, 28.78], [-3.47, 4.84, 7.31], [-1.2, 2.81, 7.31], [-4.8, 1.28, 7.96], [-2.34, 3.82, 8.37], [-3.46, 2.3, 8.95], [-1.32, 0.25, 8.95], [-1.28, 2.81, 10.08], [-3.4, 4.83, 10.08], [-2.38, 1.28, 10.59], [-14.38, 3.82, 11.28], [-1.13, 0.46, 11.72], [-3.64, 2.09, 11.72], [-3.59, 4.61, 12.97], [-1.08, 3.02, 12.97], [-4.79, 1.27, 13.37], [-2.33, 3.82, 14.12], [-3.42, 2.23, 14.57], [-1.35, 0.31, 14.57], [-1.3, 2.86, 15.76], [-3.37, 4.78, 15.76], [-2.38, 1.27, 16.21], [0.08, 3.82, 16.97], [-1.13, 0.47, 17.36], [-3.64, 2.07, 17.36], [-3.59, 4.61, 18.65], [-1.08, 3.02, 18.65], [-4.79, 1.27, 19.04], [-2.33, 3.82, 19.8], [-3.42, 2.23, 20.24], [-1.35, 0.31, 20.24], [-1.3, 2.86, 21.43], [-3.37, 4.78, 21.43], [-2.38, 1.27, 21.88], [0.08, 3.82, 22.64], [-1.13, 0.47, 23.03], [-3.64, 2.07, 23.03], [-3.55, 4.69, 24.25], [-1.07, 3.03, 24.32], [-4.77, 1.29, 24.71], [-2.25, 3.99, 25.38], [-3.5, 2.56, 25.98], [-1.31, 0.49, 25.92], [-1.29, 3.05, 27.08], [-3.5, 0.05, 26.91], [-2.33, 1.47, 27.51], [0.06, 3.91, 28.33], [-1.34, 0.44, 28.77], [-3.53, 2.51, 28.64], [-13.11, 4.84, 7.31], [-10.84, 2.81, 7.31], [0.02, 1.28, 7.96], [-11.98, 3.82, 8.37], [-13.09, 2.3, 8.95], [-10.96, 0.25, 8.95], [-10.91, 2.81, 10.08], [-13.03, 4.83, 10.08], [-12.02, 1.28, 10.59], [-9.56, 3.82, 11.28], [-10.77, 0.46, 11.72], [-13.27, 2.09, 11.72], [-13.22, 4.61, 12.97], [-10.71, 3.02, 12.97], [0.03, 1.27, 13.37], [-11.97, 3.82, 14.12], [-13.05, 2.23, 14.57], [-10.98, 0.31, 14.57], [-10.93, 2.86, 15.76], [-13.0, 4.78, 15.76], [-12.02, 1.27, 16.21], [-9.56, 3.82, 16.97], [-10.76, 0.47, 17.36], [-13.27, 2.07, 17.36], [-13.22, 4.61, 18.65], [-10.71, 3.02, 18.65], [0.03, 1.27, 19.04], [-11.97, 3.82, 19.8], [-13.05, 2.23, 20.24], [-10.98, 0.31, 20.24], [-10.93, 2.86, 21.43], [-13.0, 4.78, 21.43], [-12.02, 1.27, 21.88], [-9.56, 3.82, 22.64], [-10.76, 0.47, 23.03], [-13.27, 2.07, 23.03], [-13.24, 4.59, 24.33], [-10.73, 2.98, 24.31], [-14.37, 1.29, 24.63], [-12.01, 3.73, 25.45], [-13.07, 2.16, 25.93], [-10.98, 0.18, 25.95], [-10.99, 2.71, 27.09], [-13.02, 4.7, 27.15], [-12.02, 1.15, 27.64], [-9.47, 3.61, 27.9], [-10.53, 0.19, 28.54], [-13.44, 2.15, 28.6], [-5.61, 1.79, 43.09], [-8.24, 0.51, 43.04], [-7.76, 3.08, 42.97], [-3.14, 0.42, 42.58], [-3.46, 2.95, 42.36], [-5.69, 4.5, 41.77], [-8.7, 4.29, 40.68], [-7.25, 1.53, 40.63], [-4.52, 1.55, 40.28], [-2.94, 4.29, 40.17], [-6.01, 4.45, 39.05], [-8.23, 2.87, 38.59], [-8.68, 0.36, 38.05], [-4.02, 3.12, 38.06], [-3.52, 0.53, 37.65], [-6.12, 1.7, 37.53], [-5.6, 4.23, 36.11], [-8.25, 3.12, 35.98], [-7.74, 0.58, 35.59], [-3.08, 2.91, 35.58], [-3.54, 0.35, 35.07], [-5.71, 1.88, 34.66], [-8.8, 1.76, 33.39], [-7.18, 4.06, 33.43], [-4.49, 3.99, 33.21], [-2.84, 1.81, 33.04], [-5.94, 1.89, 31.97], [-8.27, 0.22, 31.37], [-8.34, 2.75, 30.71], [-3.83, 0.37, 31.19], [-3.52, 2.93, 30.53], [-5.93, 4.43, 30.53], [-12.79, 4.34, 43.09], [-0.97, 3.06, 43.04], [-0.58, 0.53, 42.97], [-10.32, 2.96, 42.58], [-10.74, 0.41, 42.36], [-12.97, 1.96, 41.77], [-1.53, 1.75, 40.68], [0.02, 4.07, 40.63], [-11.69, 4.09, 40.28], [-10.22, 1.75, 40.17], [-13.29, 1.91, 39.05], [-1.06, 0.33, 38.59], [-1.4, 2.9, 38.05], [-11.3, 0.57, 38.06], [-10.7, 3.07, 37.65], [-13.3, 4.24, 37.53], [-12.87, 1.69, 36.11], [-1.07, 0.57, 35.98], [-0.46, 3.13, 35.59], [-10.36, 0.37, 35.58], [-10.73, 2.88, 35.06], [-12.89, 4.45, 34.58], [-1.52, 4.35, 33.38], [0.01, 1.56, 33.35], [-11.73, 1.47, 33.11], [-10.07, 4.29, 33.03], [-13.11, 4.44, 31.79], [-0.93, 2.98, 31.25], [-1.32, 0.46, 30.75], [-10.94, 2.95, 31.0], [-10.75, 0.42, 30.4], [-13.15, 1.76, 30.44]], "relaxed_positions_A": [[-8.29, 4.84, 7.31], [-6.02, 2.81, 7.31], [-9.62, 1.28, 7.96], [-7.16, 3.82, 8.37], [-8.27, 2.3, 8.95], [-6.14, 0.25, 8.95], [-6.09, 2.81, 10.08], [-8.21, 4.83, 10.08], [-7.2, 1.28, 10.59], [-4.74, 3.82, 11.28], [-5.95, 0.46, 11.72], [-8.45, 2.09, 11.72], [-8.4, 4.61, 12.97], [-5.9, 3.02, 12.97], [-9.61, 1.27, 13.37], [-7.15, 3.82, 14.12], [-8.24, 2.23, 14.57], [-6.17, 0.31, 14.57], [-6.11, 2.86, 15.76], [-8.19, 4.78, 15.76], [-7.2, 1.27, 16.21], [-4.74, 3.82, 16.97], [-5.95, 0.47, 17.36], [-8.45, 2.07, 17.36], [-8.4, 4.61, 18.65], [-5.9, 3.02, 18.65], [-9.61, 1.27, 19.04], [-7.15, 3.82, 19.8], [-8.24, 2.23, 20.24], [-6.17, 0.31, 20.24], [-6.11, 2.86, 21.43], [-8.19, 4.78, 21.43], [-7.2, 1.27, 21.88], [-4.74, 3.82, 22.64], [-5.95, 0.47, 23.03], [-8.45, 2.07, 23.03], [-8.42, 4.61, 24.26], [-5.93, 2.93, 24.21], [-9.7, 1.23, 24.71], [-7.25, 3.65, 25.33], [-8.36, 2.18, 25.99], [-6.06, -0.03, 25.93], [-6.05, 2.44, 26.79], [-8.14, 4.67, 26.97], [-7.16, 1.08, 27.56], [-4.77, 3.87, 27.38], [-5.99, 4.98, 28.67], [-8.05, 2.27, 28.78], [-3.47, 4.84, 7.31], [-1.2, 2.81, 7.31], [-4.8, 1.28, 7.96], [-2.34, 3.82, 8.37], [-3.46, 2.3, 8.95], [-1.32, 0.25, 8.95], [-1.28, 2.81, 10.08], [-3.4, 4.83, 10.08], [-2.38, 1.28, 10.59], [-14.38, 3.82, 11.28], [-1.13, 0.46, 11.72], [-3.64, 2.09, 11.72], [-3.59, 4.61, 12.97], [-1.08, 3.02, 12.97], [-4.79, 1.27, 13.37], [-2.33, 3.82, 14.12], [-3.42, 2.23, 14.57], [-1.35, 0.31, 14.57], [-1.3, 2.86, 15.76], [-3.37, 4.78, 15.76], [-2.38, 1.27, 16.21], [0.08, 3.82, 16.97], [-1.13, 0.47, 17.36], [-3.64, 2.07, 17.36], [-3.59, 4.61, 18.65], [-1.08, 3.02, 18.65], [-4.79, 1.27, 19.04], [-2.33, 3.82, 19.8], [-3.42, 2.23, 20.24], [-1.35, 0.31, 20.24], [-1.3, 2.86, 21.43], [-3.37, 4.78, 21.43], [-2.38, 1.27, 21.88], [0.08, 3.82, 22.64], [-1.13, 0.47, 23.03], [-3.64, 2.07, 23.03], [-3.54, 4.71, 24.26], [-1.07, 3.05, 24.31], [-4.74, 1.3, 24.83], [-2.22, 4.02, 25.41], [-3.53, 2.64, 25.99], [-1.3, 0.46, 25.93], [-1.32, 3.03, 27.13], [-3.53, 0.16, 26.93], [-2.4, 1.54, 27.7], [0.13, 3.84, 28.3], [-1.18, 0.33, 28.64], [-3.77, 2.68, 28.62], [-13.11, 4.84, 7.31], [-10.84, 2.81, 7.31], [0.02, 1.28, 7.96], [-11.98, 3.82, 8.37], [-13.09, 2.3, 8.95], [-10.96, 0.25, 8.95], [-10.91, 2.81, 10.08], [-13.03, 4.83, 10.08], [-12.02, 1.28, 10.59], [-9.56, 3.82, 11.28], [-10.77, 0.46, 11.72], [-13.27, 2.09, 11.72], [-13.22, 4.61, 12.97], [-10.71, 3.02, 12.97], [0.03, 1.27, 13.37], [-11.97, 3.82, 14.12], [-13.05, 2.23, 14.57], [-10.98, 0.31, 14.57], [-10.93, 2.86, 15.76], [-13.0, 4.78, 15.76], [-12.02, 1.27, 16.21], [-9.56, 3.82, 16.97], [-10.76, 0.47, 17.36], [-13.27, 2.07, 17.36], [-13.22, 4.61, 18.65], [-10.71, 3.02, 18.65], [0.03, 1.27, 19.04], [-11.97, 3.82, 19.8], [-13.05, 2.23, 20.24], [-10.98, 0.31, 20.24], [-10.93, 2.86, 21.43], [-13.0, 4.78, 21.43], [-12.02, 1.27, 21.88], [-9.56, 3.82, 22.64], [-10.76, 0.47, 23.03], [-13.27, 2.07, 23.03], [-13.23, 4.61, 24.31], [-10.73, 2.98, 24.29], [-14.39, 1.29, 24.69], [-12.01, 3.74, 25.45], [-13.07, 2.18, 25.91], [-10.95, 0.17, 25.91], [-10.95, 2.7, 27.06], [-12.96, 4.69, 27.12], [-11.97, 1.13, 27.64], [-9.48, 3.58, 28.0], [-10.44, 0.23, 28.5], [-13.41, 2.08, 28.57], [-5.65, 1.74, 43.04], [-8.28, 0.46, 42.98], [-7.8, 3.03, 42.92], [-3.18, 0.37, 42.53], [-3.5, 2.91, 42.31], [-5.73, 4.45, 41.72], [-8.74, 4.25, 40.63], [-7.29, 1.48, 40.58], [-4.56, 1.5, 40.23], [-2.98, 4.25, 40.11], [-6.05, 4.4, 38.99], [-8.27, 2.82, 38.54], [-8.72, 0.31, 38.0], [-4.06, 3.07, 38.01], [-3.56, 0.48, 37.6], [-6.16, 1.65, 37.48], [-5.64, 4.19, 36.06], [-8.29, 3.07, 35.93], [-7.78, 0.54, 35.53], [-3.12, 2.86, 35.52], [-3.57, 0.3, 35.02], [-5.75, 1.83, 34.64], [-8.87, 1.71, 33.34], [-7.2, 3.97, 33.39], [-4.55, 3.89, 33.22], [-2.81, 1.76, 32.99], [-5.93, 1.74, 31.96], [-8.26, 0.17, 31.34], [-8.29, 2.72, 30.7], [-3.76, 0.19, 31.2], [-3.37, 2.72, 30.46], [-5.93, 4.31, 30.54], [-12.83, 4.29, 43.04], [-1.01, 3.01, 42.98], [-0.62, 0.48, 42.92], [-10.36, 2.92, 42.53], [-10.78, 0.36, 42.31], [-13.01, 1.91, 41.72], [-1.57, 1.7, 40.63], [-0.02, 4.03, 40.58], [-11.73, 4.04, 40.23], [-10.26, 1.7, 40.11], [-13.33, 1.86, 38.99], [-1.1, 0.28, 38.54], [-1.44, 2.85, 38.0], [-11.34, 0.53, 38.01], [-10.74, 3.02, 37.6], [-13.34, 4.19, 37.48], [-12.91, 1.64, 36.06], [-1.11, 0.53, 35.93], [-0.5, 3.08, 35.53], [-10.4, 0.32, 35.52], [-10.77, 2.83, 35.02], [-12.93, 4.42, 34.53], [-1.62, 4.33, 33.3], [0.0, 1.56, 33.3], [-11.77, 1.45, 33.03], [-10.08, 4.25, 33.01], [-13.09, 4.43, 31.76], [-0.85, 3.04, 31.18], [-1.35, 0.58, 30.49], [-10.92, 2.98, 30.89], [-10.7, 0.45, 30.37], [-13.13, 1.74, 30.41]], "largest_force_eV_per_A": 0.06}, "run_times": ["structure search with the learned potential PET-MAD and D3 (208 atoms): 588 s on 16 vCPUs (AMD EPYC).", "r²SCAN+rVV10 potentials and edges of a bulk crystal in our DFT code (12 atoms): 5 s on 16 vCPUs (AMD EPYC).", "HSE06 band edges of a bulk crystal in our DFT code (12 atoms): 7 s on 16 vCPUs (AMD EPYC).", "r²SCAN+rVV10 relaxation of a slab in our DFT code, 3 runs (64 to 208 atoms): 83 to 3,199 s each on 16 vCPUs (AMD EPYC, Intel Xeon).", "r²SCAN+rVV10 single point of a slab in our DFT code (208 atoms): 177 s on 60 vCPUs (Intel Xeon).", "r²SCAN+rVV10 single point of a slab in our DFT code, 2 runs (64 to 144 atoms): 45 to 71 s each on 16 vCPUs (Intel Xeon)."]}